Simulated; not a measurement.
{"formula": "KLa2RuO6", "space_group": "P2_1/c", "property": "orbital make-up of the electronic states", "method": {"name": "r²SCAN, with Löwdin's projections of the states", "program": "our DFT code", "known_error": "In our tests on 61 crystals, our DFT code and VASP agreed within 0.05 eV on a centre and 1 point on a share nine times in ten, but another choice of orbitals often changes a share by 10 to 60% of itself, and typically moves a centre by 0.1 eV, or by 0.3 for an early metal's d and 0.7 for a metal's p."}, "notes": ["Our DFT code projects the states on free atoms' orbitals, made orthogonal by Löwdin's method, and our own script averages over energy, so counts and shares are approximate.", "A shell's centre is the mean energy of the middle 80% of its filled states, over all its element's atoms, and its marks are the means around their 10% and 90% points. Its count includes its share of the bonds, so a formally empty shell has one too.", "What a shell has below the lowest energy that is counted, as in the 2s bands of N, O and F, is left out, so its count can be short.", "Energies are from the valence-band top, and states are counted down to −12 eV, or −17 for K 3p. A shell may have gaps between its marks, so its centre is a mean and needn't be a level. Weight in a distant band can pull a mark far out, and the centre too.", "The shares of the highest filled and the lowest empty state are means over any states that are degenerate with them. Those within 0.3 eV can differ, since a flatter band nearby can outweigh that state.", "The rest of the states lies in shells that aren't named, such as most elements' outer s, or in no orbital, as between the atoms. Most metals' empty p shells aren't projected on, so their neighbours' counts and shares take in part of that weight.", "The d shell of La is wide enough to take in part of the neighbours' states, so its weight in the filled states can be too high.", "The f shell of La is empty in the free atom, so its count is mixed in from other states, and its weight in the filled states depends much on the projection.", "The remaining notes are on the crystal's structure and ground state.", "r²SCAN can choose the wrong magnetic order, or give one to a crystal that really has none."], "caution": "The crystal's structure or ground state is in some doubt; see the notes after the results.", "structure": {"cell": {"a": 5.685, "b": 6.244, "c": 9.967, "beta": 123.04}, "sites": [["K", "2a", 0, 0, 0], ["La", "4e", 0.2165, 0.0551, 0.7345], ["Ru", "2d", 0.5, 0, 0.5], ["O", "4e", 0.1717, 0.1534, 0.4626], ["O", "4e", 0.2562, 0.746, 0.399], ["O", "4e", 0.4253, 0.0934, 0.2918]], "relaxed_in": "r²SCAN", "starting_structure": "a guess, made by putting other elements into a known structure and scaling its cell"}, "values": {"filled_shells": {"K 3p": {"electrons_per_atom": 5.9, "centre_eV": -12.14, "lower_mark_eV": -12.2, "upper_mark_eV": -12.0}, "La 5d": {"electrons_per_atom": 1.1, "centre_eV": -2.77, "lower_mark_eV": -4.8, "upper_mark_eV": -1.0}, "La 4f": {"electrons_per_atom": 0.2, "centre_eV": -1.86, "lower_mark_eV": -3.9, "upper_mark_eV": -0.5}, "Ru 4d": {"electrons_per_atom": 5.5, "centre_eV": -3.92, "lower_mark_eV": -5.3, "upper_mark_eV": -0.1}, "O 2p": {"electrons_per_atom": 4.8, "centre_eV": -2.29, "lower_mark_eV": -4.6, "upper_mark_eV": -0.8}}, "shares_within_0.3_eV_of_the_valence_band_top_percent": {"O 2p": 53, "Ru 4d": 38, "La 5d": 4, "La 4f": 1, "the rest": 4}, "shares_within_0.3_eV_of_the_conduction_band_bottom_percent": {"Ru 4d": 63, "O 2p": 28, "La 5d": 5, "La 4f": 2, "the rest": 3}, "shares_of_the_highest_filled_state_percent": {"O 2p": 57, "Ru 4d": 36, "La 4f": 2, "La 5d": 2, "the rest": 3}, "shares_of_the_lowest_empty_state_percent": {"Ru 4d": 64, "O 2p": 23, "La 5d": 9, "La 4f": 1, "the rest": 3}}, "ground_state": {"method": "r²SCAN", "program": "our DFT code", "energy_above_hull_meV_per_atom": 30, "magnetic_order": "antiferromagnetic"}, "notes_on_the_results": {"notes": ["The highest energy at which K 3p holds most of the states is −12.01 eV, and the next band begins 6.55 eV above that.", "The remaining notes are on the crystal's structure and ground state.", "The crystal's relaxation moved far from the starting structure.", "Without a U, the gap in r²SCAN of a compound with moments on an open d shell can be several times too narrow.", "The ground state leaves out spin–orbit coupling, which is strong on Ru, and can change or remove the moments, and with them the order and any gap."]}, "run_times": {"this_property": ["Our DFT code, r²SCAN single point with density of states (40 atoms, 36 k-points, 324-point k-mesh for the density of states, spin-polarised): 6.6 min on 16 vCPUs (Intel Xeon)."]}}